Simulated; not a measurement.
{"material": "A monolayer of CuInP₂Se₆, of CuInP₂S₆'s type, with 180° walls", "series": ["180° walls in a monolayer of CuInP₂Se₆: the biaxial strain changes", "180° walls in monolayers of CuInP₂S₆'s type, with X, In and Se: the element X changes", "180° walls in monolayers of CuInP₂S₆'s type, with Cu, X and Se: the element X changes", "180° walls in monolayers of CuInP₂S₆'s type, with Cu, In and X: the element X changes"], "method": "Plane-wave PAW DFT in VASP, with static nuclei and no spin or spin–orbit coupling, for a free-standing layer. The layer's type of structure is assumed, and it may never have been made in that form. Stripes of the two polarities, with two uncharged walls along the first lattice vector, are relaxed in r²SCAN+rVV10, PBEsol and LDA, each on its own uniform layer's lattice, at 600 eV and 5×2 k-points in the wider cell. The starts aren't shaken, so a wall may be at a minimum or at the top of its barrier to motion, and no reconstruction was searched for. The FFT grids are set by hand, so that compared runs share them, and VASP warns wherever one is under its accurate size.", "definitions": "The cell is hexagonal, with 10 atoms. The polar shift is the height of the mobile ion (Cu or Ag) over the middle of the chalcogens' two planes. A wall's energy is half the stripes' over the uniform layer's in the same cell, per length, and is negative if stripes are preferred. The stripes' stray fields and the layer's bending add to it, so it goes on changing with their width. It's a lone wall's only where the stripes reach nearly the whole uniform shift. Its width is twice the uniform shift over the steepest gradient between rows, and so can't be much under their spacing.", "known_errors": ["These walls weren't checked against measurements. Their energy follows the depth of the polar well, which differs widely between the methods."], "doubts": ["Some of these results are doubtful; see the notes after them."], "walls that start between two rows of mobile ions, in a period of 2 cells": {"energy_of_a_wall_meV_per_A": {"r²SCAN+rVV10": -3.07, "PBEsol": 1.08, "LDA": 3.56}, "share_of_the_uniform_shift_that_the_stripes_reach": {"r²SCAN+rVV10": 1.0, "PBEsol": 0.99, "LDA": 0.98}, "r²SCAN+rVV10": {"distance_between_walls_A": 5.6, "polar_shift_of_each_row_A": [-1.303, 1.303], "polar_shift_with_no_walls_A": 1.304}}, "walls that start between two rows of mobile ions, in a period of 4 cells": {"they_relax_to_another_form": {"change": "The layer buckles, and mobile ions leave their usual sites or the other metal gains a seventh neighbour.", "its_energy_over_the_uniform_layer's_meV_per_cell": {"PBEsol": -37.1, "LDA": -39.3}}, "energy_of_a_wall_meV_per_A": {"r²SCAN+rVV10": -4.75}, "width_A": {"r²SCAN+rVV10": 5.6}, "share_of_the_uniform_shift_that_the_stripes_reach": {"r²SCAN+rVV10": 1.0}, "r²SCAN+rVV10": {"distance_between_walls_A": 11.1, "polar_shift_of_each_row_A": [-1.289, 1.306, 1.289, -1.306], "polar_shift_with_no_walls_A": 1.304}}, "r²SCAN+rVV10_structure_of_the_wider_stripes_with_walls_between_two_rows_of_mobile_ions": {"cell_A": [[5.5561, -3.2078, 0.0], [22.2242, 12.8312, 0.0], [0.0, 0.0, 18.0]], "fractional_positions": {"Cu": "0.3375 0.0821 0.4238; 0.3359 0.3346 0.5843; 0.3340 0.5821 0.5762; 0.3259 0.8346 0.4157", "In": "0.6586 0.1662 0.5075; 0.6733 0.4163 0.4981; 0.6768 0.6662 0.4925; 0.6613 0.9163 0.5019", "P": "0.9962 0.9988 0.5543; 0.9956 0.0010 0.4293; 0.0087 0.2488 0.5711; 0.0031 0.2511 0.4461; 0.0005 0.5010 0.5707; 0.0086 0.4988 0.4457; 0.9925 0.7511 0.5539; 0.9963 0.7488 0.4289", "Se": "0.0164 0.0771 0.5901; 0.6806 0.0875 0.3940; 0.6534 0.0058 0.5842; 0.9653 0.9231 0.3902; 0.3113 0.9137 0.5847; 0.3381 0.9938 0.3917; 0.9757 0.3355 0.6080; 0.6653 0.3297 0.4141; 0.6877 0.2444 0.6101; 0.9781 0.1720 0.4070; 0.3299 0.1672 0.6052; 0.3270 0.2515 0.4134; 0.9696 0.5875 0.6060; 0.6751 0.5771 0.4099; 0.6868 0.4938 0.6083; 0.0340 0.4137 0.4153; 0.3423 0.4231 0.6098; 0.3235 0.5058 0.4158; 0.0160 0.8297 0.5859; 0.6823 0.8355 0.3920; 0.6669 0.7515 0.5866; 0.0012 0.6672 0.3948; 0.3340 0.6720 0.5930; 0.3349 0.7444 0.3900"}}, "notes_on_the_results": {"doubts": ["In PBEsol and LDA the wider stripes relax to another form, so no wall is given for those."]}, "run_times": ["r²SCAN+rVV10 relaxation in VASP, 11 runs (10 to 40 atoms): 339 to 7,526 s each on 32 vCPUs (AMD EPYC, Intel Xeon).", "r²SCAN+rVV10 relaxation in VASP (10 atoms): 647 s on 16 vCPUs (AMD EPYC).", "PBEsol relaxation in VASP (10 atoms): 614 s on 8 vCPUs (AMD EPYC).", "PBEsol relaxation in VASP (10 atoms): 659 s on 16 vCPUs (AMD EPYC).", "PBEsol relaxation in VASP, 8 runs (20 to 40 atoms): 156 to 4,650 s each on 32 vCPUs (AMD EPYC, Intel Xeon).", "LDA relaxation in VASP (10 atoms): 602 s on 8 vCPUs (AMD EPYC).", "LDA relaxation in VASP (10 atoms): 603 s on 16 vCPUs (AMD EPYC).", "LDA relaxation in VASP, 8 runs (20 to 40 atoms): 171 to 4,395 s each on 32 vCPUs (AMD EPYC, Intel Xeon)."]}